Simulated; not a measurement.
{"material": "Immm Sr₂PdO₃(001) on F-43m CdS(110)", "family": "junctions of semiconductors and insulators", "design": {"substrate": "CdS F-43m", "film": "Sr2PdO3", "fit": 1}, "method": "One abrupt interface between two stoichiometric slabs in vacuum, at 0 K, with the film strained to the substrate. Indices are on the axes of each space group's standard setting. Each crystal was relaxed beforehand in r²SCAN+rVV10 in VASP. The learned potential PET-MAD ranked its faces and endings, and with D3 chose the arrangement, and but for magnetic metals and some other magnets set the film's thinning and inner displacements and each slab's far face, which DFT holds as they are. r²SCAN+rVV10 in our DFT code (PAW, 480 eV, dipole correction) relaxed up to 6 Å on each side of the interface, and the same atoms of each slab alone, for up to three pairs of endings. The values are those of the pair with the highest work of separation less the cost of its two cuts, which is the potential's less what the bare slabs gain in DFT. Band edges are those of the unstrained bulk crystals in HSE06, plus any spin–orbit shift from r²SCAN in VASP, lined up by the atoms' potentials in each slab's middle, and followed to the interface along any field there.", "check_against_measurements": {"summary": "The valence offsets were compared with published measurements on 103 pairs, whatever face was measured, and the conduction offsets on 40, many of them derived from measured gaps. They were 0.91 and 0.93 eV off (root mean square). Half of the valence offsets were within 0.38 eV, but 19 missed by over 1 eV, and the worst by 3.9 eV. Sorted afterwards, those with a face that is said to be made neutral by a partly filled plane, or with a warning of a field, did no better than predicting no change, and those with a gap of over 6 eV were about 1.2 eV off. The work and the dipole are unchecked. About a fifth of the library was added after this comparison: most of its magnets, ordered alloys and semimetals, every crystal of over 24 atoms, and those with Pr, Nd or a noble gas.", "properties": {"valence offset": {"bar": "missed, with a mean error in a change of 0.92 eV, against a bar of 0.35 and 1.76 for predicting no change", "least_change_taken_as_resolved": "0.95 eV"}, "conduction offset": {"bar": "missed, with a mean error in a change of 0.70 eV, against a bar of 0.35 and 1.42 for predicting no change", "least_change_taken_as_resolved": "0.95 eV"}}}, "known_limit": "Our DFT code often warns that a k-mesh, which is shifted off Γ, lacks the crystal's symmetry. For 107 bulk crystals with that warning, the HSE06 gaps were within 0.1 eV of VASP's. Its effect on the slabs is untested.", "warnings": ["Nothing tests how far the two crystals would react in time, or whether this interface could be grown. Other faces, endings or oxygen contents can give very different values."], "substrate": {"formula": "CdS", "space_group": "F-43m", "lattice_lengths_A": [5.862, 5.862, 5.862], "face": "(110)", "cells_in_the_ending": 1, "outer_planes_before_relaxing": "CdS, CdS at 2.1 Å", "on_the_relaxed_bare_face": "each element's outermost atom lies at a depth of 0.0 Å for S and 0.7 Å for Cd", "hse06_gap_eV": 2.11, "r2scan_rvv10_gap_without_spin_orbit_coupling_eV": 1.5, "spin_orbit_coupling_included": true, "bare_ionisation_energy_eV": 6.69, "bare_electron_affinity_eV": 4.58}, "film": {"formula": "Sr2PdO3", "space_group": "Immm", "lattice_lengths_A": [3.518, 3.992, 12.779], "face": "(001)", "cells_in_the_ending": 1, "outer_planes_before_relaxing": "SrO, PdO at 2.0 Å", "on_the_relaxed_bare_face": "each element's outermost atom lies at a depth of 0.0 Å for O, 0.2 Å for Sr and 2.0 Å for Pd", "note": "The lattice lengths are the unstrained crystal's, and the bare levels the strained film's.", "hse06_gap_eV": 2.03, "r2scan_rvv10_gap_without_spin_orbit_coupling_eV": 0.57, "spin_orbit_coupling_included": true, "bare_ionisation_energy_eV": 3.99, "bare_electron_affinity_eV": 1.96}, "fit": "5 cells of Sr₂PdO₃(001) on 3 of CdS(110), with [010] along [1-10], in 72.9 Å² and 186 atoms; the film is strained by +3.8% and +0.0% in the plane and −0.6% along its normal", "values": {"valence_offset_eV": 0.59, "conduction_offset_eV": 0.51, "work_of_separation_J_per_m2": 0.72, "shortest_distance_across_A": 2.27, "interface_dipole_eV": -2.11, "alignment": "staggered (type II), with the lower conduction edge in CdS and the higher valence edge in Sr₂PdO₃"}, "standard_errors": {}, "definitions": {"valence_offset_eV": "The film's valence edge less the substrate's.", "conduction_offset_eV": "The film's conduction edge less the substrate's.", "work_of_separation_J_per_m2": "The energy to part the interface into two relaxed slabs, with the film still strained.", "shortest_distance_across_A": "The shortest distance between an atom of the substrate and one of the film.", "interface_dipole_eV": "How far joining raises the film's levels against the substrate's, from where a common vacuum level puts them."}, "search": ["the learned potential PET-MAD, with D3's dispersion, relaxed 32 placings, and has a work of separation of 0.76 J/m² for this one", "CdS ends, before relaxing and in one cell of its face, in CdS, CdS at 2.1 Å", "Sr₂PdO₃ ends, before relaxing and in one cell of its face, in SrO, PdO at 2.0 Å"], "other_endings": [], "bonding": "shortest distance across 2.27 Å (O–Cd, the film's atom first); contacts within 1.17 times their covalent radii and 0.7 Å of both atoms' shortest: O–Cd 2.7 per nm² at 2.27–2.29 Å, Sr–S 5.5 per nm² at 2.86–3.21 Å, Sr–Cd 2.7 per nm² at 3.81 Å", "structure": {"cell_A": [[4.145, 0.0, 0.0], [0.0, 17.586, 0.0], [0.0, 0.0, 60.48]], "symbols": "Cd S Cd S Cd S Cd S Cd S Cd S Cd S Cd S Cd S Cd S Cd S Cd S Cd S Cd S Cd S Cd S Cd S Cd S Cd S Cd S Cd S Cd S Cd S Cd S Cd S Cd S Cd S Cd S Cd S Cd S Cd S Cd S Cd S O Sr Pd O Sr O O Sr Pd O Sr O O Sr Pd O Sr O O Sr Pd O Sr O O Sr Pd O Sr O O Sr Pd O Sr O O Sr Pd O Sr O O Sr Pd O Sr O O Sr Pd O Sr O O Sr Pd O Sr O O Sr Pd O Sr O O Sr Pd O Sr O O Sr Pd O Sr O O Sr Pd O Sr O O Sr Pd O Sr O O Sr Pd O Sr O O Sr Pd O Sr O O Sr Pd O Sr O O Sr Pd O Sr O O Sr Pd O Sr O", "substrate_atoms": 66, "positions_from_the_learned_potential_A": [[0.01, 0.44, 7.69], [2.08, 1.59, 7.04], [2.08, 2.96, 9.14], [0.01, 4.42, 9.3], [0.0, 0.05, 11.37], [2.08, 1.51, 11.28], [2.07, 2.93, 13.38], [0.0, 4.4, 13.38], [0.0, 0.0, 15.45], [2.07, 1.47, 15.45], [2.07, 2.93, 17.53], [0.0, 4.4, 17.53], [0.0, 0.0, 19.6], [2.07, 1.47, 19.6], [2.07, 2.93, 21.67], [0.0, 4.4, 21.67], [0.0, 17.48, 23.83], [2.08, 1.36, 23.65], [2.08, 2.9, 25.61], [0.01, 4.37, 25.64], [0.01, 0.28, 27.94], [2.08, 1.62, 27.71], [0.01, 6.3, 7.69], [2.08, 7.45, 7.04], [2.08, 8.83, 9.14], [0.01, 10.28, 9.3], [0.0, 5.91, 11.37], [2.08, 7.37, 11.28], [2.07, 8.79, 13.38], [0.0, 10.26, 13.38], [0.0, 5.86, 15.45], [2.07, 7.33, 15.45], [2.07, 8.79, 17.53], [0.0, 10.26, 17.53], [0.0, 5.86, 19.6], [2.07, 7.33, 19.6], [2.07, 8.79, 21.67], [0.0, 10.26, 21.67], [0.0, 5.93, 23.63], [2.08, 7.37, 23.75], [2.08, 8.91, 25.76], [0.01, 10.3, 25.9], [0.02, 6.22, 27.24], [2.09, 7.37, 27.83], [0.01, 12.17, 7.69], [2.08, 13.31, 7.04], [2.08, 14.69, 9.14], [0.01, 16.14, 9.3], [0.0, 11.77, 11.37], [2.08, 13.23, 11.28], [2.07, 14.66, 13.38], [0.0, 16.12, 13.38], [0.0, 11.72, 15.45], [2.07, 13.19, 15.45], [2.07, 14.66, 17.53], [0.0, 16.12, 17.53], [0.0, 11.72, 19.6], [2.07, 13.19, 19.6], [2.07, 14.66, 21.67], [0.0, 16.12, 21.67], [0.0, 11.73, 23.77], [2.08, 13.2, 23.75], [2.07, 14.66, 25.83], [0.0, 16.15, 26.0], [0.01, 11.73, 28.05], [2.08, 13.13, 27.81], [2.09, 2.08, 53.44], [0.01, 3.81, 53.29], [2.09, 2.08, 51.42], [0.02, 2.03, 51.48], [0.01, 0.29, 49.56], [2.09, 2.07, 49.38], [0.02, 0.31, 47.12], [2.09, 2.05, 46.95], [0.01, 0.32, 45.08], [2.08, 0.27, 45.09], [2.09, 2.05, 43.21], [0.02, 0.31, 43.04], [2.09, 2.07, 40.76], [0.01, 3.81, 40.6], [2.09, 2.08, 38.73], [0.01, 2.03, 38.73], [0.02, 0.29, 36.86], [2.09, 2.07, 36.69], [0.01, 0.3, 34.36], [2.09, 2.05, 34.22], [0.01, 0.2, 32.31], [2.09, 0.27, 32.28], [2.06, 2.11, 30.54], [0.01, 3.86, 30.42], [2.09, 5.6, 53.44], [0.01, 7.33, 53.29], [2.09, 5.6, 51.42], [0.02, 5.55, 51.48], [0.01, 3.81, 49.56], [2.09, 5.59, 49.38], [0.02, 3.83, 47.12], [2.09, 5.57, 46.95], [0.01, 3.84, 45.08], [2.08, 3.79, 45.09], [2.09, 5.57, 43.21], [0.02, 3.82, 43.04], [2.09, 5.59, 40.76], [0.01, 7.33, 40.6], [2.09, 5.6, 38.73], [0.01, 5.55, 38.73], [0.02, 3.81, 36.86], [2.09, 5.58, 36.69], [0.01, 3.82, 34.45], [2.09, 5.58, 34.26], [0.01, 3.87, 32.41], [2.08, 3.83, 32.38], [2.1, 5.58, 30.49], [0.01, 7.33, 30.44], [2.09, 9.11, 53.44], [0.01, 10.85, 53.29], [2.09, 9.11, 51.42], [0.02, 9.07, 51.48], [0.01, 7.33, 49.56], [2.09, 9.1, 49.38], [0.02, 7.34, 47.12], [2.09, 9.09, 46.95], [0.01, 7.36, 45.08], [2.08, 7.31, 45.09], [2.09, 9.09, 43.21], [0.02, 7.34, 43.04], [2.09, 9.1, 40.76], [0.01, 10.85, 40.6], [2.09, 9.11, 38.73], [0.01, 9.06, 38.73], [0.02, 7.33, 36.86], [2.09, 9.1, 36.69], [0.02, 7.35, 34.46], [2.09, 9.08, 34.22], [0.01, 7.33, 32.42], [2.09, 7.31, 32.34], [2.06, 9.03, 30.43], [0.02, 10.88, 30.17], [2.09, 12.63, 53.44], [0.01, 14.36, 53.29], [2.09, 12.63, 51.42], [0.02, 12.59, 51.48], [0.01, 10.85, 49.56], [2.09, 12.62, 49.38], [0.02, 10.86, 47.12], [2.09, 12.61, 46.95], [0.01, 10.87, 45.08], [2.08, 10.82, 45.09], [2.09, 12.6, 43.21], [0.02, 10.86, 43.04], [2.09, 12.62, 40.76], [0.01, 14.37, 40.6], [2.09, 12.63, 38.73], [0.01, 12.58, 38.73], [0.02, 10.85, 36.86], [2.09, 12.62, 36.69], [0.01, 10.86, 34.34], [2.09, 12.59, 34.26], [0.01, 10.88, 32.3], [2.08, 10.77, 32.31], [2.09, 12.67, 30.62], [0.02, 14.37, 30.5], [2.09, 16.15, 53.44], [0.01, 0.3, 53.29], [2.09, 16.15, 51.42], [0.02, 16.1, 51.48], [0.01, 14.36, 49.56], [2.09, 16.14, 49.38], [0.02, 14.38, 47.12], [2.09, 16.12, 46.95], [0.01, 14.39, 45.08], [2.08, 14.34, 45.09], [2.09, 16.12, 43.21], [0.02, 14.38, 43.04], [2.09, 16.14, 40.76], [0.01, 0.3, 40.6], [2.09, 16.15, 38.73], [0.01, 16.1, 38.73], [0.02, 14.36, 36.86], [2.09, 16.14, 36.69], [0.02, 14.38, 34.49], [2.09, 16.14, 34.26], [0.02, 14.41, 32.47], [2.09, 14.39, 32.43], [2.09, 16.02, 30.45], [0.02, 0.14, 30.22]], "relaxed_positions_A": [[0.01, 0.44, 7.69], [2.08, 1.59, 7.04], [2.08, 2.96, 9.14], [0.01, 4.42, 9.3], [0.0, 0.05, 11.37], [2.08, 1.51, 11.28], [2.07, 2.93, 13.38], [0.0, 4.4, 13.38], [0.0, 0.0, 15.45], [2.07, 1.47, 15.45], [2.07, 2.93, 17.53], [0.0, 4.4, 17.53], [0.0, 0.0, 19.6], [2.07, 1.47, 19.6], [2.07, 2.93, 21.67], [0.0, 4.4, 21.67], [0.0, 17.48, 23.84], [2.08, 1.36, 23.65], [2.08, 2.91, 25.61], [0.01, 4.37, 25.68], [0.01, 0.27, 27.96], [2.08, 1.6, 27.7], [0.01, 6.3, 7.69], [2.08, 7.45, 7.04], [2.08, 8.83, 9.14], [0.01, 10.28, 9.3], [0.0, 5.91, 11.37], [2.08, 7.37, 11.28], [2.07, 8.79, 13.38], [0.0, 10.26, 13.38], [0.0, 5.86, 15.45], [2.07, 7.33, 15.45], [2.07, 8.79, 17.53], [0.0, 10.26, 17.53], [0.0, 5.86, 19.6], [2.07, 7.33, 19.6], [2.07, 8.79, 21.67], [0.0, 10.26, 21.67], [0.0, 5.91, 23.66], [2.08, 7.35, 23.74], [2.08, 8.88, 25.76], [0.01, 10.28, 25.9], [0.01, 6.15, 27.37], [2.08, 7.36, 27.84], [0.01, 12.17, 7.69], [2.08, 13.31, 7.04], [2.08, 14.69, 9.14], [0.01, 16.14, 9.3], [0.0, 11.77, 11.37], [2.08, 13.23, 11.28], [2.07, 14.66, 13.38], [0.0, 16.12, 13.38], [0.0, 11.72, 15.45], [2.07, 13.19, 15.45], [2.07, 14.66, 17.53], [0.0, 16.12, 17.53], [0.0, 11.72, 19.6], [2.07, 13.19, 19.6], [2.07, 14.66, 21.67], [0.0, 16.12, 21.67], [0.0, 11.73, 23.78], [2.08, 13.2, 23.74], [2.08, 14.65, 25.83], [0.01, 16.14, 26.0], [0.01, 11.72, 28.06], [2.08, 13.12, 27.8], [2.09, 2.08, 53.43], [0.01, 3.82, 53.27], [2.09, 2.08, 51.41], [0.01, 2.04, 51.46], [0.01, 0.3, 49.54], [2.09, 2.07, 49.37], [0.01, 0.32, 47.1], [2.08, 2.06, 46.94], [0.01, 0.33, 45.06], [2.08, 0.28, 45.07], [2.09, 2.06, 43.2], [0.01, 0.31, 43.03], [2.08, 2.07, 40.75], [0.01, 3.82, 40.58], [2.08, 2.08, 38.71], [0.01, 2.03, 38.72], [0.01, 0.3, 36.84], [2.08, 2.07, 36.68], [0.01, 0.3, 34.34], [2.09, 2.07, 34.22], [0.01, 0.2, 32.31], [2.09, 0.31, 32.28], [2.08, 2.13, 30.53], [0.01, 3.85, 30.38], [2.09, 5.6, 53.43], [0.01, 7.34, 53.27], [2.09, 5.6, 51.41], [0.01, 5.56, 51.46], [0.01, 3.82, 49.54], [2.09, 5.59, 49.37], [0.01, 3.83, 47.1], [2.08, 5.58, 46.94], [0.01, 3.84, 45.06], [2.08, 3.79, 45.07], [2.09, 5.58, 43.2], [0.01, 3.83, 43.03], [2.08, 5.59, 40.75], [0.01, 7.34, 40.58], [2.08, 5.6, 38.71], [0.01, 5.55, 38.72], [0.01, 3.82, 36.84], [2.08, 5.59, 36.68], [0.01, 3.81, 34.44], [2.08, 5.59, 34.26], [0.01, 3.85, 32.39], [2.08, 3.85, 32.39], [2.09, 5.6, 30.53], [0.01, 7.32, 30.42], [2.09, 9.12, 53.43], [0.01, 10.85, 53.27], [2.09, 9.12, 51.41], [0.01, 9.07, 51.46], [0.01, 7.33, 49.54], [2.09, 9.11, 49.37], [0.01, 7.35, 47.1], [2.08, 9.09, 46.94], [0.01, 7.36, 45.06], [2.08, 7.31, 45.07], [2.09, 9.09, 43.2], [0.01, 7.35, 43.03], [2.08, 9.11, 40.75], [0.01, 10.85, 40.58], [2.08, 9.12, 38.71], [0.01, 9.07, 38.72], [0.01, 7.33, 36.84], [2.08, 9.11, 36.68], [0.01, 7.36, 34.46], [2.09, 9.08, 34.22], [0.01, 7.34, 32.41], [2.08, 7.33, 32.36], [2.08, 9.02, 30.43], [0.01, 10.86, 30.17], [2.09, 12.64, 53.43], [0.01, 14.37, 53.27], [2.09, 12.63, 51.41], [0.01, 12.59, 51.46], [0.01, 10.85, 49.54], [2.09, 12.63, 49.37], [0.01, 10.87, 47.1], [2.08, 12.61, 46.94], [0.01, 10.88, 45.06], [2.08, 10.83, 45.07], [2.09, 12.61, 43.2], [0.01, 10.86, 43.03], [2.08, 12.63, 40.75], [0.01, 14.37, 40.58], [2.08, 12.64, 38.71], [0.01, 12.59, 38.72], [0.01, 10.85, 36.84], [2.08, 12.62, 36.68], [0.01, 10.88, 34.33], [2.09, 12.62, 34.25], [0.01, 10.88, 32.3], [2.08, 10.78, 32.32], [2.09, 12.68, 30.63], [0.01, 14.35, 30.47], [2.09, 16.15, 53.43], [0.01, 0.3, 53.27], [2.09, 16.15, 51.41], [0.01, 16.11, 51.46], [0.01, 14.37, 49.54], [2.09, 16.14, 49.37], [0.01, 14.38, 47.1], [2.08, 16.13, 46.94], [0.01, 14.39, 45.06], [2.08, 14.35, 45.07], [2.09, 16.13, 43.2], [0.01, 14.38, 43.03], [2.08, 16.14, 40.75], [0.01, 0.3, 40.58], [2.08, 16.15, 38.71], [0.01, 16.1, 38.72], [0.01, 14.37, 36.84], [2.08, 16.14, 36.68], [0.01, 14.38, 34.49], [2.09, 16.14, 34.25], [0.01, 14.39, 32.46], [2.09, 14.42, 32.42], [2.09, 16.02, 30.45], [0.02, 0.12, 30.22]], "largest_force_eV_per_A": 0.056}, "run_times": ["structure search with the learned potential PET-MAD and D3 (186 atoms): 327 s on 16 vCPUs (AMD EPYC).", "r²SCAN+rVV10 potentials and edges of a bulk crystal in our DFT code, 2 runs (2 to 6 atoms): 5 to 13 s each on 16 vCPUs (AMD EPYC, Intel Xeon).", "HSE06 band edges of a bulk crystal in our DFT code, 2 runs (2 to 6 atoms): 7 to 12 s each on 16 vCPUs (AMD EPYC, Intel Xeon).", "r²SCAN+rVV10 relaxation of a slab in our DFT code, 3 runs (66 to 186 atoms): 59 to 2,311 s each on 16 vCPUs (AMD EPYC, Intel Xeon).", "r²SCAN+rVV10 single point of a slab in our DFT code, 3 runs (66 to 186 atoms): 74 to 536 s each on 16 vCPUs (AMD EPYC, Intel Xeon)."]}